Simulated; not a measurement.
{"property": "local vibrational modes of a defect", "host": "4H-SiC", "formula": "SiC", "defect": "Cl on a site of C paired with N on a site of C", "symbol": "Cl_C–N_C", "charge": "+2", "space_group_of_the_host": "P6_3mc", "series": ["Local modes of N on a site of C paired with another defect, in 4H-SiC", "Local modes of Cl_C–N_C in 4H-SiC, by charge", "Local modes of Cl_C–N_C(+2) across hosts"], "method": "Every value is calculated by DFT, and not measured, in the plane-wave PAW program VASP 6.6.1, and is in the meta-GGA r²SCAN unless it's under another method's name. The cell has 96 sites, on the lattice of r²SCAN in our DFT code, with one mean-value k-point, a cutoff of 500 eV and the PAW files C_GW_new, Cl_GW, N_GW_new and Si. Its charge has a uniform background, and its forces no correction for that. Each run began with a rough one in PBEsol, from neutral atoms, whose mismatch in charge can set off a BRMIX warning there. The form and spin that it starts from were the lowest at this charge in HSE06, in a search of many sites, shapes and spins in our DFT code, on an earlier build, in which this charge is stable for some Fermi levels. That leaves out states whose carrier spreads into the host's bands. Such a search misses a lower form in about 4% of cases. r²SCAN relaxed that start, and moved the light atom (N#1) by ±0.02 Å along three axes. The other force constants began as the perfect supercell's in r²SCAN, with guessed springs for new bonds. Those that a local mode needs were then calculated, by further moves along it, until at least 95% of it lay along calculated moves. That analysis is by our own code. To compare methods, the screened hybrid HSE06 and the GGAs PBEsol and RPBE were each set to relax the defect in that cell, and to move one light atom there along its stiffest axis. All keep that one lattice. Each method's own would change its values. There is no dispersion term, spin–orbit coupling, temperature or zero-point expansion of the lattice.", "lab_check": "For modes of heavier atoms, r²SCAN passed a check against 45 measured lines in semiconductors, with none in an oxide. It found no mode for one. Its harmonic values of the rest were 2.0% off on average and 9% at worst, and its changes between defects in one host were 8% off, with the right sign in 269 of the 270 that were over 3%. HSE06 was about 2% off, and PBEsol and RPBE 3 to 4% too low. Over both H and heavier atoms, 45 isotope shifts were 4.6% off. Most of the measured lines were read in abstracts, reviews and tables, and no mode in a gap of the host's bands was among them.", "known_error": "In 95 defects in oxides, nitrides and other crystals with wide gaps, a cell of about twice this size changed local modes by 0.5% on average and 2.6% at most, but for one that relaxed otherwise. A 2×2×2 k-mesh changed those of about 120 defects by 0.2% on average and 3% at most. Harder PAW files at 950 eV changed 115 defects' modes by 0.5% on average and 7% at most. Moving every atom changed three defects' by at most 0.2%. A mode near a band's edge can count as local in one cell and not in another, and one can be missed if it's weakly localised, above all in a gap, or if it lies mostly on a displaced neighbour. Under 1,000 cm⁻¹ HSE06's values, which come from its forces, are now and then rough. ", "definitions": "A local mode here lies outside the perfect crystal's phonon bands (over 1% above their top, or in a gap and 2.5% clear of them), and has at least 30% of its kinetic energy on the light atoms and their neighbours. The defect's other atoms may have modes of their own, which are given apart, and only where they were calculated and lie over 2% above the bands. The point group is that of the atoms within about 3 Å of the defect, to 0.05 Å. Modes that it makes degenerate are given as one, at their mean, since the cell's shape and its k-points can split them, and can lower the point group too. Wavenumbers are harmonic unless they're called anharmonic, and are for each element's commonest isotope. Whether a mode shows in infrared absorption or Raman scattering isn't calculated. A light atom's force constants and own wavenumbers are with every other atom held, along its three principal axes, and aren't lines of a spectrum. Its quartiles are those of the wavenumbers among which its kinetic energy along that axis is shared once all atoms move. Inside the host's bands these are rough, since they rest mostly on the perfect crystal's force constants, and are no sharp lines. A small v is a vacancy.", "notes": ["PBEsol has no values, as by our test it relaxed to another structure, or put the unpaired electrons elsewhere.", "RPBE has no values, as by our test it relaxed to another structure, or put the unpaired electrons elsewhere."], "structure_in_r²SCAN": {"shape": "One Cl lies on a 4-fold site of C, with 4 Si at 2.23 to 2.65 Å and 1 N at 2.81 Å. One N lies 0.46 Å from a 4-fold site of C, with 3 Si at 1.76 to 1.79 Å. Those two atoms are 2.81 Å apart. Of the host's other atoms, these have drawn together: Si–Si from 3.08 to 2.34 Å.", "point_group": "C1", "atoms_Å": {"N#1": "0.000 0.000 0.000", "Si#2": "-0.253 1.554 0.789", "Si#3": "-0.252 -0.211 -1.732", "Si#4": "0.502 -1.393 0.997", "Cl#5": "2.782 -0.294 0.209"}, "largest_force_left_eV/Å": 0.009}, "electrons_in_r²SCAN": {"net_spin_μB": 0, "least_gap_within_one_spin_at_the_k_point_eV": 1.77, "energies_of_other_net_spins_above_it_unrelaxed_eV": {"2 μB": 1.73}}, "top_of_the_host's_phonon_bands_in_r²SCAN": "956 cm⁻¹, from the force constants of a perfect cell of 160 sites. Those lack the long-range field of the longest longitudinal optical waves, which may lie higher, or in a gap. Without that field a gap among the optical bands can also close, and a mode in it then isn't listed.", "local_modes": "In r²SCAN none was found about N#1, whose motion is shared among the host's own modes, or only weakly localised.", "light_atoms_in_r²SCAN": [{"atom": "N#1", "neighbours_Å": {"Si#2": 1.76, "Si#3": 1.763, "Si#4": 1.786}, "principal_axes": [{"axis": "-0.06 0.80 0.60", "force_constant_eV/Å²": 31.3, "own_wavenumber_cm⁻¹": 779, "quartiles_cm⁻¹": [770, 850, 870]}, {"axis": "-0.29 0.56 -0.78", "force_constant_eV/Å²": 29.7, "own_wavenumber_cm⁻¹": 759, "quartiles_cm⁻¹": [750, 810, 860]}, {"axis": "0.95 0.22 -0.20", "force_constant_eV/Å²": 5.24, "own_wavenumber_cm⁻¹": 319, "quartiles_cm⁻¹": [170, 250, 350]}]}], "own_wavenumber_of_N#1_along_its_stiffest_axis": {"by_method_cm⁻¹": {"r²SCAN": 779, "HSE06": 796}, "methods'_range_as_%_of_their_mean": 2.1}, "bonds_by_method_Å": {"mean from N#1 to Si#2, Si#3 and Si#4": {"r²SCAN": 1.77, "HSE06": 1.762}}, "host_crystal": {"primitive_cell_Å": ["3.0779 0.0000 0.0000", "-1.5390 2.6655 0.0000", "0.0000 0.0000 10.0772"], "supercell_matrices": {"96 sites": [[4, 2, 0], [-2, 2, 0], [1, 2, 1]]}}, "run_times": ["r²SCAN relaxation, force constants and local modes, in VASP, in the small cell (96 atoms): 728 s on 16 vCPUs (AMD EPYC).", "HSE06 relaxation and displacements, in VASP, in the small cell (96 atoms): 1,396 s on 32 vCPUs (AMD EPYC).", "PBEsol relaxation and displacements, in VASP, in the small cell (96 atoms): 456 s on 16 vCPUs (AMD EPYC).", "RPBE relaxation and displacements, in VASP, in the small cell (96 atoms): 546 s on 16 vCPUs (AMD EPYC).", "r²SCAN single point at another spin, in VASP, in the small cell (96 atoms): 119 s on 16 vCPUs (Intel Xeon)."]}